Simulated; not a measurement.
{"subject": "Diffusion of N as an interstitial along the coincidence interface of Si-terminated NiSi2(111) with Ti-terminated TiN(111)", "series": ["Interstitials diffusing along the coincidence interface of Si-terminated NiSi2(111) with Ti-terminated TiN(111), in which the moving element changes", "Diffusion of N as an interstitial along interfaces of NiSi2 (fluorite), in which the liner or cap changes"], "method": "Plane-wave PAW r²SCAN, at a cutoff of 510 eV, with no spin–orbit coupling, zero-point energy, tunnelling or entropy. The periodic cell has 189 sites and one defect, 10.1 Å from its images. Its size is fixed, as are the atoms at its second interface, 16.0 Å away through the NiSi2 and 9.5 Å on the other side. The perfect crystal's cell has 96 sites, and meshes that are about as dense. A learned potential proposed the defect's forms and the hops between them, some of several atoms at once, from 4.5 Å into the NiSi2, where heights are negative, to 1.0 Å beyond the interface. The guest wasn't tried on the sites of the TiN or inside that, where it may lie lower. An optimiser of ours then relaxed on r²SCAN's forces the forms that might be lowest, and the forms and saddles of the lowest routes, aiming at 0.03 eV/Å, on 4 k-points and with a Gaussian smearing of 0.25 eV. Those runs had no spin. For some lesser hop it found only a path that stays under the route's top, and no saddle. Hops in which atoms pass from site to site in a ring round the cell, or that take an antisite about half its width from the rest of the defect, were left out. Each relaxed hop was traced from end to end, in steps that move no atom by more than about 1 Å, so a short one may have no points but its ends and its top. No frequencies were calculated. Each energy is a single point on 27 k-points, with a search for lower electronic states, extrapolated from a smearing of 0.15 eV. There the program solves a few k-points and interpolates to the rest, and the search's trials take a coarser mesh. The other methods are such single points on r²SCAN's deciding structures, on 27 k-points, scaled to their own volume of NiSi2: PBEsol (480 eV, lengths × 1.0007) and RPBE (480 eV, lengths × 1.0174). Lengths, charges and moments are r²SCAN's. A route is a chain of hops that carries N on without end, at least partly along the named direction, and its migration barrier is its highest point over that defect's lowest form. Each migration barrier counts from the lowest state in its own cell, so where the interface binds the mover it can have a higher one than the crystal and still carry more.", "known_errors": "In random cases without a gap, a second search, twice as hard and on another potential, changed the easiest direction's value by 0.03 eV on average (2% of the mean value), and by over 0.1 eV in 4 of 32, and the other direction's by 0.02 eV on average (1% of the mean value), and by over 0.1 eV in 3 of 32. In tests, mostly of metals' grain boundaries, a new search in a cell of about twice the area changed the easiest direction's value by 0.15 eV on average (8% of the mean value), and by over 0.1 eV in 7 of 12, and the other direction's by 0.13 eV on average (6% of the mean value), and by over 0.1 eV in 3 of 11. One ordered boundary or interface at 0 K isn't a real one, which is more disordered and has many routes. ", "lab_check": "This sort missed its lab check, of activation energies along wires' interfaces. Differences between liners or caps were off by 0.39 eV, or 128% of their measured size. Real liners and caps are often amorphous, and ours are crystals.", "clean_interface": {"method": "r²SCAN", "surface_cells_of_wire_and_partner": [7, 12], "angle_between_their_shortest_lattice_vectors_deg": 10.9, "wire_strain_percent": 0, "partner_principal_strains_percent": [-2.8, -2.8], "wire_thickness_A": 16.0, "partner_thickness_A": 9.5, "wire_atoms_in_a_full_layer": 21, "wire_atoms_added_at_the_interface": 0, "wires_outer_layers": [{"atoms": 21, "spacing_from_the_partners_first_layer_A": 2.79}], "pairs_across_the_interface": {"Ni-N": {"shortest_A": 3.99}, "Ni-Ti": {"shortest_A": 2.99, "within_3.41_A": {"pairs_per_nm2": 13.7, "mean_A": 3.09}}, "Si-N": {"shortest_A": 3.36}, "Si-Ti": {"shortest_A": 2.43, "within_3.25_A": {"pairs_per_nm2": 27.3, "mean_A": 2.75}}}, "a_layer_of_the_wire": "It has 3 planes, over which its values are means. The outermost plane is 2.09 Å from the partner's first layer.", "work_of_separation_J_m2": 3.46, "work_of_adhesion_against_a_perfect_face_J_m2": 3.46, "work_of_parting_one_layer_within_the_wire_J_m2": 2.17, "found_by": "learned potentials' searches over translations and the number of the wire's formula units, with the lowest forms relaxed in r²SCAN. The orientation and termination were chosen, and the interface was kept sharp."}, "in_the_perfect_crystal": [{"defect": "N as an interstitial", "searched": {"PET-MAD": {"starts": 23, "forms": 2, "paths": 53}, "r²SCAN": {"forms": 2, "paths": 2, "further_tops_looked_at": 3}}, "forms": [{"form": "A", "N": {"neighbours_A": {"Si": [1.67, 1.67], "Ni": [1.84]}, "next_atom_beyond_those_A": 2.63, "Voronoi_volume_A3": 11.2, "Bader_charge_e": -2.07}, "over_the_lowest_form_eV": {"r²SCAN": 0.0}}], "main_hops": [{"hop": 1, "between_forms": ["A", "A"], "atoms_that_move_A": [["N", 2.27]], "N_at_the_top": {"neighbours_A": {"Si": [1.65, 1.65], "Ni": [2.09, 2.09]}, "next_atom_beyond_those_A": 2.89, "Voronoi_volume_A3": 10.9, "Bader_charge_e": -2.14}, "top_over_its_two_ends_eV": {"r²SCAN": [0.41, 0.41]}, "top_over_the_lowest_form_eV": {"r²SCAN": 0.41}}], "lowest_route_in_any_direction": {"hops_in_a_repeat": 2, "repeat_A": 3.8, "highest_hop": 1, "migration_barrier_eV": {"r²SCAN": 0.41, "PBEsol": 0.35, "RPBE": 0.33}}}], "at_the_interface": [{"defect": "N as an interstitial", "searched": {"PET-MAD": {"starts": 107, "forms": 42, "paths": 291}, "r²SCAN": {"forms": 10, "paths": 8, "further_tops_looked_at": 15}}, "forms": [{"form": "A", "N": {"height_A": -0.18, "neighbours_A": {"Si": [1.72], "Ti": [1.94, 2.08, 2.11], "Ni": [2.03]}, "next_atom_beyond_those_A": 2.9, "Voronoi_volume_A3": 9.6, "Bader_charge_e": -1.96}, "over_the_lowest_form_eV": {"r²SCAN": 0.0}}, {"form": "B", "N": {"height_A": -0.15, "neighbours_A": {"Si": [1.75], "Ti": [1.97, 2.0, 2.17], "Ni": [2.15]}, "next_atom_beyond_those_A": 2.5, "Voronoi_volume_A3": 10.3, "Bader_charge_e": -1.89}, "over_the_lowest_form_eV": {"r²SCAN": 0.36}}, {"form": "C", "N": {"height_A": -0.02, "neighbours_A": {"Si": [1.68], "Ti": [1.97, 1.97, 1.97]}, "next_atom_beyond_those_A": 2.77, "Voronoi_volume_A3": 11.2, "Bader_charge_e": -1.96}, "over_the_lowest_form_eV": {"r²SCAN": 0.37}}, {"form": "D", "N": {"height_A": -0.1, "neighbours_A": {"Si": [1.86], "Ti": [1.95, 2.03, 2.1], "Ni": [2.01]}, "next_atom_beyond_those_A": 2.78, "Voronoi_volume_A3": 9.6, "Bader_charge_e": -1.84}, "over_the_lowest_form_eV": {"r²SCAN": 0.57}}, {"form": "E", "N": {"height_A": -0.1, "neighbours_A": {"Si": [1.7], "Ti": [1.96, 2.0, 2.12], "Ni": [2.18]}, "next_atom_beyond_those_A": 2.46, "Voronoi_volume_A3": 10.0, "Bader_charge_e": -1.96}, "over_the_lowest_form_eV": {"r²SCAN": 0.88}}, {"form": "F", "N": {"height_A": -0.21, "neighbours_A": {"Si": [1.84], "Ti": [1.94, 2.08, 2.14], "Ni": [2.07]}, "next_atom_beyond_those_A": 2.52, "Voronoi_volume_A3": 9.4, "Bader_charge_e": -1.81}, "over_the_lowest_form_eV": {"r²SCAN": 1.06}}], "main_hops": [{"hop": 1, "between_forms": ["D", "E"], "atoms_that_move_A": [["N", 1.67]], "N_at_the_top": {"height_A": -0.1, "neighbours_A": {"Si": [1.71], "Ti": [1.89, 1.95]}, "next_atom_beyond_those_A": 2.42, "Voronoi_volume_A3": 10.5, "Bader_charge_e": -1.9}, "top_over_its_two_ends_eV": {"r²SCAN": [0.74, 0.43]}, "top_over_the_lowest_form_eV": {"r²SCAN": 1.31}}, {"hop": 2, "between_forms": ["A", "F"], "atoms_that_move_A": [["N", 1.55]], "N_at_the_top": {"height_A": -0.23, "neighbours_A": {"Ti": [1.94, 1.99], "Ni": [2.0], "Si": [2.05]}, "next_atom_beyond_those_A": 2.29, "Voronoi_volume_A3": 9.7, "Bader_charge_e": -1.66}, "top_over_its_two_ends_eV": {"r²SCAN": [1.32, 0.26]}, "top_over_the_lowest_form_eV": {"r²SCAN": 1.32}}, {"hop": 3, "between_forms": ["A", "B"], "atoms_that_move_A": [["N", 1.78]], "N_at_the_top": {"height_A": -0.27, "neighbours_A": {"Ti": [1.96, 1.98], "Ni": [1.97], "Si": [2.01, 2.11]}, "next_atom_beyond_those_A": 2.66, "Voronoi_volume_A3": 9.9, "Bader_charge_e": -1.76}, "top_over_its_two_ends_eV": {"r²SCAN": [1.38, 1.03]}, "top_over_the_lowest_form_eV": {"r²SCAN": 1.38}}, {"hop": 4, "between_forms": ["F", "C"], "atoms_that_move_A": [["N", 1.61]], "N_at_the_top": {"height_A": -0.11, "neighbours_A": {"Si": [1.73], "Ti": [1.89, 1.98]}, "next_atom_beyond_those_A": 2.4, "Voronoi_volume_A3": 10.3, "Bader_charge_e": -1.9}, "top_over_its_two_ends_eV": {"r²SCAN": [0.36, 1.05]}, "top_over_the_lowest_form_eV": {"r²SCAN": 1.42}}], "lowest_route_along_[-101]": {"hops_in_a_repeat": 9, "repeat_A": {"[-101]": 9.52, "[1-21]": 3.3}, "highest_hop": 4, "migration_barrier_eV": {"r²SCAN": 1.42, "PBEsol": 1.45, "RPBE": 1.29}}, "lowest_route_along_[1-21]": {"hops_in_a_repeat": 9, "repeat_A": {"[-101]": 9.52, "[1-21]": 3.3}, "highest_hop": 4, "migration_barrier_eV": {"r²SCAN": 1.42, "PBEsol": 1.45, "RPBE": 1.29}}}], "result": {"in the perfect crystal": {"migration_barrier_eV": {"r²SCAN": 0.41, "PBEsol": 0.35, "RPBE": 0.33}}, "along [-101]": {"migration_barrier_eV": {"r²SCAN": 1.42, "PBEsol": 1.45, "RPBE": 1.29}}, "along [1-21]": {"migration_barrier_eV": {"r²SCAN": 1.42, "PBEsol": 1.45, "RPBE": 1.29}}, "segregation_energy_eV_negative_if_bound": {"r²SCAN": -2.28, "PBEsol": -2.21, "RPBE": -2.07}, "easiest_top_over_the_lowest_state_in_the_perfect_crystal_eV": {"r²SCAN": -0.86, "PBEsol": -0.76, "RPBE": -0.78}, "easiest_direction_less_the_perfect_crystal_eV": {"r²SCAN": 1.0, "PBEsol": 1.1, "RPBE": 0.96}, "agreement": "The methods agree on the sign. In r²SCAN, PBEsol and RPBE the migration barrier is higher along the interface. They span 0.14 eV, or 13% of the largest.", "with_the_segregation_energy_counted": {"about": "That difference plus the segregation energy is the change in the activation energy of the flux that this defect carries, while it's dilute and in equilibrium with the perfect crystal. A strongly bound one soon fills its sites, and then gains less. Another defect may carry more.", "easiest_direction_less_the_perfect_crystal_eV": {"r²SCAN": -1.28, "PBEsol": -1.11, "RPBE": -1.1}, "agreement": "The methods agree on the sign. In r²SCAN, PBEsol and RPBE that flux has a lower activation energy along the interface. They span 0.18 eV, or 14% of the largest."}, "log10_rates": {"about": "The common logarithm of (kT/h) exp(−E/kT), per second, with that migration barrier as E. The prefactor is assumed, and entropies and correlation are left out, so it may be off by a few powers of ten. It's for a defect that is already there.", "at_100_C": {"easiest direction": {"r²SCAN": -6.3, "PBEsol": -6.7, "RPBE": -4.5, "spread": 2.2}, "perfect crystal": {"r²SCAN": 7.4, "PBEsol": 8.2, "RPBE": 8.4, "spread": 1.0}}, "at_400_C": {"easiest direction": {"r²SCAN": 2.5, "PBEsol": 2.3, "RPBE": 3.5, "spread": 1.2}, "perfect crystal": {"r²SCAN": 10.1, "PBEsol": 10.5, "RPBE": 10.7, "spread": 0.6}}}}, "structures": {"of": "N as an interstitial, at the interface, relaxed in r²SCAN", "cell_A": [[9.52, 3.2978, 0.0], [-7.616, 6.5957, 0.0], [0.0, 0.0, 25.4852]], "interface_at_z_A": 12.74, "symbols": "Si Si Si Si Si Si Si Ni Ni Ni Ni Ni Ni Ni Si Si Si Si Si Si Si N N N N N N N N N N N N Ti Ti Ti Ti Ti Ti Ti Ti Ti Ti Ti Ti Si Si Si Si Si Si Si Ni Ni Ni Ni Ni Ni Ni Si Si Si Si Si Si Si Si Si Si Si Si Si Si Ni Ni Ni Ni Ni Ni Ni Si Si Si Si Si Si Si Si Si Si Si Si Si Si Ni Ni Ni Ni Ni Ni Ni Si Si Si Si Si Si Si Si Si Si Si Si Si Si Ni Ni Ni Ni Ni Ni Ni Si Si Si Si Si Si Si Ti Ti Ti Ti Ti Ti Ti Ti Ti Ti Ti Ti N N N N N N N N N N N N Ti Ti Ti Ti Ti Ti Ti Ti Ti Ti Ti Ti N N N N N N N N N N N N Ti Ti Ti Ti Ti Ti Ti Ti Ti Ti Ti Ti N", "lowest_form_A": [[1.29, 8.69, 23.22], [-2.55, 2.26, 23.27], [-4.46, 5.4, 23.24], [1.12, 2.34, 23.24], [-0.52, 5.67, 23.22], [5.2, 2.33, 23.24], [3.0, 5.61, 23.22], [-0.62, 7.78, 24.16], [5.04, 4.51, 23.9], [3.16, 7.72, 24.16], [-0.69, 1.12, 23.9], [-2.49, 4.45, 23.9], [3.16, 1.16, 23.7], [1.22, 4.47, 24.16], [6.96, 3.38, 24.75], [5.09, 6.66, 24.75], [-6.36, 6.67, 24.65], [-0.66, 3.34, 24.75], [-2.57, 6.65, 24.65], [3.17, 3.35, 24.65], [1.26, 6.66, 24.87], [-0.64, 4.45, 20.0], [3.16, 1.16, 19.83], [2.24, 3.92, 19.96], [1.26, 6.66, 20.04], [-1.6, 7.17, 19.96], [5.09, 3.35, 19.92], [4.12, 6.12, 20.0], [7.91, 2.81, 20.0], [-2.55, 2.26, 19.97], [-3.52, 4.99, 19.92], [-6.39, 5.58, 19.96], [0.3, 1.74, 19.92], [-0.97, 2.77, 21.22], [-4.78, 6.15, 20.97], [1.93, 2.24, 20.97], [0.98, 4.98, 21.21], [-1.94, 5.49, 21.11], [4.71, 1.68, 20.97], [3.86, 4.47, 21.11], [-0.06, 7.73, 21.21], [6.62, 3.93, 21.22], [-3.79, 3.37, 21.22], [2.85, 7.26, 21.21], [-0.06, 0.11, 21.11], [3.17, 7.75, 0.9], [-0.64, 1.15, 0.75], [-2.53, 4.45, 0.75], [3.17, 1.16, 0.64], [1.27, 4.46, 0.9], [-0.62, 7.75, 0.9], [5.07, 4.46, 0.75], [1.28, 6.65, 1.7], [6.98, 3.39, 1.59], [5.11, 6.64, 1.59], [-6.34, 6.69, 1.54], [-0.66, 3.33, 1.6], [-2.58, 6.64, 1.54], [3.21, 3.32, 1.54], [1.28, 8.87, 2.36], [-2.54, 2.25, 2.41], [-4.46, 5.55, 2.34], [1.28, 2.27, 2.34], [-0.65, 5.54, 2.36], [5.09, 2.24, 2.34], [3.2, 5.53, 2.36], [5.11, 6.64, 3.92], [-6.33, 6.67, 3.88], [-0.63, 3.34, 3.92], [-2.54, 6.63, 3.89], [3.22, 3.33, 3.89], [1.3, 6.64, 3.97], [7.0, 3.36, 3.92], [3.22, 5.52, 4.68], [1.29, 8.86, 4.67], [-2.52, 2.25, 4.75], [-4.46, 5.54, 4.67], [1.3, 2.28, 4.67], [-0.63, 5.54, 4.68], [5.12, 2.22, 4.67], [3.18, 7.73, 5.46], [-0.59, 1.15, 5.45], [-2.54, 4.47, 5.46], [3.2, 1.15, 5.45], [1.29, 4.46, 5.47], [-0.6, 7.74, 5.48], [5.1, 4.41, 5.48], [-2.5, 2.24, 7.06], [-4.43, 5.56, 7.01], [1.33, 2.25, 7.02], [-0.61, 5.56, 7.02], [5.11, 2.21, 7.02], [3.21, 5.5, 7.02], [1.32, 8.84, 7.01], [5.1, 4.39, 7.8], [3.18, 7.72, 7.77], [-0.56, 1.12, 7.74], [-2.51, 4.5, 7.76], [3.22, 1.15, 7.73], [1.31, 4.46, 7.79], [-0.57, 7.72, 7.81], [5.13, 6.64, 8.46], [-6.22, 6.66, 8.65], [-0.61, 3.33, 8.46], [-2.56, 6.72, 8.72], [3.18, 3.26, 8.71], [1.31, 6.62, 8.63], [7.04, 3.33, 8.54], [-0.55, 1.12, 10.04], [-2.5, 4.52, 10.06], [3.17, 1.14, 11.77], [1.29, 4.42, 10.14], [-0.57, 7.71, 10.14], [5.08, 4.42, 10.11], [3.26, 7.7, 10.08], [7.07, 3.39, 10.8], [5.15, 6.6, 10.69], [-6.29, 6.57, 10.98], [-0.67, 3.34, 10.68], [-2.42, 6.7, 11.09], [3.1, 3.4, 11.07], [1.33, 6.58, 11.0], [-2.53, 2.33, 11.62], [-4.2, 5.28, 11.69], [0.96, 2.23, 11.67], [-0.6, 5.42, 11.68], [5.17, 2.5, 11.63], [3.31, 5.62, 11.68], [1.51, 8.65, 11.64], [-4.82, 6.14, 13.89], [-0.93, 2.88, 13.69], [-1.94, 5.58, 13.82], [4.73, 1.66, 13.9], [1.93, 2.27, 13.89], [0.96, 5.05, 13.75], [-0.0, 7.74, 13.76], [3.8, 4.43, 13.84], [2.79, 7.2, 13.77], [-0.02, 0.08, 13.81], [6.71, 3.85, 13.7], [-3.88, 3.36, 13.69], [-3.21, 6.62, 15.02], [0.62, 3.39, 14.96], [-0.33, 6.08, 14.97], [6.34, 2.25, 14.98], [3.51, 2.81, 15.03], [2.53, 5.57, 14.98], [1.54, 8.32, 14.98], [5.38, 5.01, 14.93], [-5.12, 4.45, 14.95], [1.55, 0.64, 15.01], [-1.29, 1.2, 14.93], [-2.26, 3.9, 14.9], [-3.52, 4.98, 16.18], [0.28, 1.72, 16.19], [-0.65, 4.45, 16.17], [-1.6, 7.19, 16.2], [3.16, 1.16, 16.22], [2.21, 3.92, 16.2], [1.25, 6.65, 16.2], [5.07, 3.38, 16.2], [4.1, 6.13, 16.18], [-6.38, 5.56, 16.2], [7.91, 2.82, 16.19], [-2.57, 2.27, 16.14], [-1.91, 5.54, 17.46], [1.87, 2.28, 17.45], [0.94, 5.02, 17.47], [-0.01, 7.75, 17.47], [4.77, 1.72, 17.45], [3.8, 4.48, 17.46], [2.83, 7.21, 17.47], [6.65, 3.92, 17.46], [-3.82, 3.35, 17.46], [-4.78, 6.09, 17.45], [-0.04, 0.06, 17.46], [-0.98, 2.81, 17.46], [-2.23, 3.91, 18.74], [1.55, 0.61, 18.69], [0.6, 3.38, 18.74], [-0.32, 6.11, 18.77], [-3.18, 6.64, 18.69], [3.48, 2.82, 18.69], [2.52, 5.57, 18.77], [6.36, 2.26, 18.74], [5.38, 5.01, 18.74], [-5.11, 4.43, 18.74], [1.57, 8.3, 18.77], [-1.29, 1.16, 18.74], [-1.63, -0.48, 12.57]], "top_of_the_easiest_route_A": [[1.29, 8.69, 23.22], [-2.55, 2.26, 23.27], [-4.46, 5.4, 23.24], [1.12, 2.34, 23.24], [-0.52, 5.67, 23.22], [5.2, 2.33, 23.24], [3.0, 5.61, 23.22], [-0.62, 7.78, 24.16], [5.04, 4.51, 23.9], [3.16, 7.72, 24.16], [-0.69, 1.12, 23.9], [-2.49, 4.45, 23.9], [3.16, 1.16, 23.7], [1.22, 4.47, 24.16], [6.96, 3.38, 24.75], [5.09, 6.66, 24.75], [-6.36, 6.67, 24.65], [-0.66, 3.34, 24.75], [-2.57, 6.65, 24.65], [3.17, 3.35, 24.65], [1.26, 6.66, 24.87], [-0.64, 4.45, 20.0], [3.16, 1.16, 19.83], [2.24, 3.92, 19.96], [1.26, 6.66, 20.04], [-1.6, 7.17, 19.96], [5.09, 3.35, 19.92], [4.12, 6.12, 20.0], [7.91, 2.81, 20.0], [-2.55, 2.26, 19.97], [-3.52, 4.99, 19.92], [-6.39, 5.58, 19.96], [0.3, 1.74, 19.92], [-0.97, 2.77, 21.22], [-4.78, 6.15, 20.97], [1.93, 2.24, 20.97], [0.98, 4.98, 21.21], [-1.94, 5.49, 21.11], [4.71, 1.68, 20.97], [3.86, 4.47, 21.11], [-0.06, 7.73, 21.21], [6.62, 3.93, 21.22], [-3.79, 3.37, 21.22], [2.85, 7.26, 21.21], [-0.06, 0.11, 21.11], [3.2, 7.76, 0.9], [-0.62, 1.16, 0.75], [-2.51, 4.46, 0.75], [3.2, 1.16, 0.64], [1.3, 4.46, 0.9], [-0.6, 7.76, 0.9], [5.1, 4.47, 0.75], [1.31, 6.66, 1.7], [7.0, 3.4, 1.59], [5.15, 6.65, 1.58], [-6.31, 6.7, 1.54], [-0.63, 3.34, 1.59], [-2.55, 6.64, 1.55], [3.24, 3.34, 1.54], [1.31, 8.88, 2.35], [-2.5, 2.26, 2.4], [-4.43, 5.56, 2.34], [1.32, 2.28, 2.33], [-0.62, 5.55, 2.35], [5.13, 2.24, 2.35], [3.24, 5.54, 2.36], [5.17, 6.66, 3.91], [-6.28, 6.69, 3.88], [-0.57, 3.36, 3.91], [-2.49, 6.65, 3.88], [3.28, 3.35, 3.88], [1.36, 6.66, 3.97], [7.05, 3.37, 3.91], [3.29, 5.55, 4.68], [1.35, 8.87, 4.67], [-2.46, 2.26, 4.74], [-4.41, 5.56, 4.66], [1.36, 2.3, 4.65], [-0.57, 5.56, 4.66], [5.18, 2.23, 4.68], [3.24, 7.75, 5.48], [-0.52, 1.17, 5.43], [-2.48, 4.49, 5.42], [3.26, 1.17, 5.45], [1.37, 4.48, 5.45], [-0.53, 7.75, 5.48], [5.16, 4.43, 5.47], [-2.42, 2.27, 7.04], [-4.36, 5.59, 7.01], [1.42, 2.28, 6.99], [-0.52, 5.59, 7.0], [5.2, 2.23, 7.02], [3.31, 5.54, 7.02], [1.4, 8.85, 7.01], [5.19, 4.42, 7.78], [3.26, 7.75, 7.82], [-0.46, 1.14, 7.72], [-2.43, 4.53, 7.7], [3.29, 1.18, 7.73], [1.42, 4.5, 7.75], [-0.48, 7.74, 7.83], [5.22, 6.66, 8.45], [-6.12, 6.68, 8.69], [-0.5, 3.38, 8.36], [-2.48, 6.75, 8.68], [3.27, 3.28, 8.69], [1.41, 6.64, 8.66], [7.13, 3.36, 8.47], [-0.41, 1.16, 10.01], [-2.4, 4.6, 10.01], [3.27, 1.16, 11.76], [1.45, 4.47, 10.11], [-0.46, 7.71, 10.19], [5.19, 4.41, 10.1], [3.31, 7.74, 10.17], [7.22, 3.36, 10.71], [5.28, 6.62, 10.68], [-6.22, 6.6, 11.05], [-0.53, 3.42, 10.56], [-2.33, 6.72, 11.05], [3.26, 3.42, 11.06], [1.43, 6.57, 11.05], [-2.33, 2.36, 11.28], [-4.1, 5.29, 11.7], [1.12, 2.35, 11.59], [-0.52, 5.44, 11.67], [5.36, 2.46, 11.65], [3.46, 5.64, 11.71], [1.42, 8.75, 11.62], [-4.85, 6.15, 13.86], [-0.9, 2.89, 13.64], [-1.95, 5.56, 13.8], [4.73, 1.68, 13.9], [1.91, 2.27, 13.89], [0.95, 5.06, 13.77], [-0.02, 7.74, 13.7], [3.79, 4.43, 13.87], [2.76, 7.24, 13.75], [-0.11, 0.15, 13.76], [6.59, 3.84, 13.84], [-3.9, 3.38, 13.68], [-3.23, 6.62, 14.99], [0.62, 3.39, 14.96], [-0.33, 6.1, 14.95], [6.34, 2.21, 15.02], [3.49, 2.8, 15.03], [2.53, 5.59, 14.97], [1.52, 8.32, 14.96], [5.38, 5.02, 14.94], [-5.13, 4.45, 14.93], [1.51, 0.64, 14.99], [-1.31, 1.17, 15.06], [-2.26, 3.89, 14.89], [-3.52, 4.99, 16.17], [0.29, 1.72, 16.21], [-0.66, 4.44, 16.17], [-1.61, 7.18, 16.2], [3.15, 1.16, 16.21], [2.2, 3.93, 16.2], [1.24, 6.65, 16.2], [5.05, 3.37, 16.23], [4.1, 6.12, 16.18], [-6.39, 5.56, 16.17], [7.9, 2.77, 16.22], [-2.57, 2.27, 16.18], [-1.92, 5.53, 17.46], [1.87, 2.28, 17.45], [0.93, 5.02, 17.47], [-0.02, 7.74, 17.48], [4.75, 1.7, 17.45], [3.79, 4.49, 17.47], [2.82, 7.21, 17.46], [6.65, 3.92, 17.48], [-3.83, 3.36, 17.46], [-4.79, 6.08, 17.44], [-0.04, 0.06, 17.46], [-0.98, 2.82, 17.47], [-2.24, 3.91, 18.74], [1.55, 0.6, 18.69], [0.6, 3.39, 18.74], [-0.32, 6.11, 18.76], [-3.18, 6.64, 18.69], [3.47, 2.82, 18.69], [2.52, 5.57, 18.77], [6.36, 2.26, 18.74], [5.38, 5.01, 18.75], [-5.11, 4.43, 18.73], [1.57, 8.3, 18.77], [-1.29, 1.16, 18.75], [-1.8, 1.44, 12.64]]}, "run_times": ["search for forms and paths on the learned potential PET-MAD (190 atoms): 3,918 s on 16 vCPUs (AMD EPYC).", "r²SCAN relaxations of forms, paths and saddles in the DFT code, 36 runs (97 to 190 atoms): 65 to 3,597 s each on 8 vCPUs (AMD EPYC, AMD EPYC 9755, Intel Xeon, Intel Xeon 6975P-C).", "search for forms and paths on the learned potential PET-MAD, 16 runs (97 to 190 atoms): 3 to 1,660 s each on 8 vCPUs (AMD EPYC, Intel Xeon).", "r²SCAN single point, with a search for lower electronic states, in the DFT code, 10 runs (190 atoms): 62 to 88 s each on one H100.", "PBEsol stresses of the perfect crystal, for its lattice, in the DFT code (3 atoms): 6 s on 16 vCPUs (AMD EPYC).", "PBEsol single point, with a search for lower electronic states, in the DFT code, 3 runs (190 atoms): 36 to 50 s each on one H100.", "RPBE stresses of the perfect crystal, for its lattice, in the DFT code (3 atoms): 6 s on 16 vCPUs (AMD EPYC).", "RPBE single point, with a search for lower electronic states, in the DFT code, 3 runs (190 atoms): 33 to 42 s each on one H100.", "r²SCAN single point, with a search for lower electronic states, in the DFT code (189 atoms): 58 s on one H200.", "PBEsol single point, with a search for lower electronic states, in the DFT code (189 atoms): 30 s on one H200.", "RPBE single point, with a search for lower electronic states, in the DFT code (189 atoms): 34 s on one H200.", "r²SCAN single point, with a search for lower electronic states, in the DFT code, 3 runs (96 to 97 atoms): 501 to 725 s each on 8 vCPUs (AMD EPYC, Intel Xeon).", "PBEsol single point, with a search for lower electronic states, in the DFT code, 3 runs (96 to 97 atoms): 236 to 284 s each on 8 vCPUs (AMD EPYC, Intel Xeon).", "RPBE single point, with a search for lower electronic states, in the DFT code, 3 runs (96 to 97 atoms): 290 to 394 s each on 8 vCPUs (AMD EPYC, AMD EPYC 9755, Intel Xeon)."]}